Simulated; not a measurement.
{"title": "Ordered monolayers of R–COOH (R = 12,12,12-trifluorododecyl) on bare AlN(10-10)", "method": "Plane-wave PAW DFT in VASP 6.6.1, at 0 K with no vibrations. rev-vdW-DF2 relaxed the structures, and r²SCAN+rVV10, optB88-vdW and BEEF-vdW are single points on those. The three vdW-DFs use VASP's recommended PAW datasets at 500 eV, and r²SCAN+rVV10 harder ones at 600 eV. The single points have real-space projectors, a dipole correction and on a metal a finer mesh of k-points than the relaxations. Smearing is Gaussian, of 0.15 eV on a metal and otherwise 0.03, and energies are extrapolated to none. At each density, rigid molecules with extended chains were packed from random starts, the learned potential PET-MAD-S with D3 relaxed and varied the best of those, and DFT relaxed the lowest few. The free molecule is the lowest of up to four conformers, with its chain extended. A second search on the potential began from the lowest arrangements of the heads and their protons that it had found with ethyl tails.", "known_errors": "This kind of calculation missed our marks against measured monolayers, each of which was compared at its measured density, or else at the one with the lowest energy per molecule. For 33 layers the change of work function was off by 0.5 to 0.6 eV (69 to 87%, by the functional), mostly too negative, which is about as poor as guessing one value. Only 8 of those were measured from a clean face, and there rev-vdW-DF2 was off by 0.4 eV (56%). The tilts of 22 were off by 23° (109%), mostly too large. The thicknesses of 13 were off by 18%, and the densities of 18 by 19%, both mostly too small. The energies are unchecked. A second, harder search of 55 random layers found a packing over 0.1 eV lower for 3 of them, by up to 0.3 eV (16%). It moved their changes of work function, which depend strongly on the packing, by about 0.14 eV (12%) on average, and by up to 1.6 eV. Finer k-points moved 16 layers' energies by at most 0.02 eV (0.3% on average). The layer is a perfect crystal with at most three molecules in its cell, on a flat face. So small a cell can space the heads unevenly, which overstates a layer's crowding. A real layer has disordered chains, domains and pinholes, and may rebuild the face, as thiolates do on Cu, Ag and Au by binding adatoms. The search started from the stated form of the head, with acidic protons free to move, so another form may be lower. No barrier to forming the layer, or to its falling apart, was calculated. The energies leave out the entropy that a gas loses on binding, and any solvent, so they don't by themselves say which density forms. ", "face": {"name": "bare AlN(10-10)", "made": "The slab was cut from the bulk crystal, with 4 bilayers and a bare, relaxed back. The lowest 2 are held. It keeps the lattice constants of r²SCAN+rVV10, and was relaxed again in each layer's own cell."}, "molecule": {"formula": "C₁₃H₂₃F₃O₂", "smiles": "OC(=O)CCCCCCCCCCCC(F)(F)F", "R": "12,12,12-trifluorododecyl"}, "equation": "R–COOH → RCOO* + H*", "notation": "* marks what is on the face, and a negative energy is downhill from the clean face and the gas. The H* is on one of the face's anions. A tilt is from the face's normal, and the thickness runs from the clean face's highest atom to each molecule's highest, both other than H, and is averaged over the cell's molecules. The change of work function is that of the vacuum level over the face, against that under the slab. It leaves out band bending.", "layers": [{"molecules_per_nm²": 4.32, "area_per_molecule_Å²": 23.2, "molecules_in_the_cell": 2, "k_points": "2×4", "energy_of_the_equation_per_molecule_eV": {"rev-vdW-DF2": -4.87, "r²SCAN+rVV10": -5.15, "optB88-vdW": -5.46, "BEEF-vdW": -4.57}, "energy_per_area_in_rev-vdW-DF2_eV_per_nm²": -21.0, "change_of_work_function_eV": {"rev-vdW-DF2": 0.35, "r²SCAN+rVV10": 0.38, "optB88-vdW": 0.36, "BEEF-vdW": 0.49}, "tilt_of_each_tail_degrees": [40, 39], "thickness_Å": 15.6, "gauche_bonds_within_the_cell's_tails": 0, "each_molecule's_bonds_to_the_face_Å": ["O–Al 1.80", "O–Al 1.86, O–Al 1.89"], "packings_relaxed_with_the_potential": 480, "DFT's_other_packings_above_it_eV_per_molecule": [0.0, 0.15]}, {"molecules_per_nm²": 3.24, "area_per_molecule_Å²": 30.9, "molecules_in_the_cell": 1, "k_points": "3×3", "energy_of_the_equation_per_molecule_eV": {"rev-vdW-DF2": -5.49, "r²SCAN+rVV10": -5.78, "optB88-vdW": -6.03, "BEEF-vdW": -5.23}, "energy_per_area_in_rev-vdW-DF2_eV_per_nm²": -17.8, "change_of_work_function_eV": {"rev-vdW-DF2": -0.65, "r²SCAN+rVV10": -0.65, "optB88-vdW": -0.65, "BEEF-vdW": -0.56}, "tilt_of_each_tail_degrees": [52], "thickness_Å": 12.9, "gauche_bonds_within_the_cell's_tails": 0, "each_molecule's_bonds_to_the_face_Å": ["O–Al 1.85, O–Al 1.92"], "packings_relaxed_with_the_potential": 231, "DFT's_other_packings_above_it_eV_per_molecule": [0.04, 0.08]}, {"molecules_per_nm²": 2.59, "area_per_molecule_Å²": 38.6, "molecules_in_the_cell": 2, "k_points": "2×3", "energy_of_the_equation_per_molecule_eV": {"rev-vdW-DF2": -5.4, "r²SCAN+rVV10": -5.71, "optB88-vdW": -5.93, "BEEF-vdW": -5.15}, "energy_per_area_in_rev-vdW-DF2_eV_per_nm²": -14.0, "change_of_work_function_eV": {"rev-vdW-DF2": -1.06, "r²SCAN+rVV10": -1.06, "optB88-vdW": -1.06, "BEEF-vdW": -0.99}, "tilt_of_each_tail_degrees": [62, 62], "thickness_Å": 10.9, "gauche_bonds_within_the_cell's_tails": 0, "each_molecule's_bonds_to_the_face_Å": ["O–Al 1.84, O–Al 1.91", "O–Al 1.86, O–Al 1.88"], "packings_relaxed_with_the_potential": 480, "DFT's_other_packings_above_it_eV_per_molecule": [0.02, 0.05]}], "between_the_densities": {"molecules_per_nm²_with_the_lowest_energy_per_molecule": {"rev-vdW-DF2": 3.24, "r²SCAN+rVV10": 3.24, "optB88-vdW": 3.24, "BEEF-vdW": 3.24}, "one_density_is_within_0.05_eV_of_the_lowest_in_every_method": true, "energy_of_each_added_molecule_eV": {"from 2.59 to 3.24 per nm²": {"rev-vdW-DF2": -5.8, "r²SCAN+rVV10": -6.1, "optB88-vdW": -6.4, "BEEF-vdW": -5.5}, "from 3.24 to 4.32 per nm²": {"rev-vdW-DF2": -3.0, "r²SCAN+rVV10": -3.3, "optB88-vdW": -3.7, "BEEF-vdW": -2.6}}, "note": "An added molecule's energy is a small difference between two layers, which magnifies their errors several times."}, "structure_of_one_layer": {"molecules_per_nm²": 4.32, "cell_Å": [[8.213, 4.386, 0.0], [-2.343, 4.386, 0.0], [0.0, 0.0, 48.0]], "atoms_Å": ["Al 4.04 2.31 1.20 held", "N 3.22 3.86 1.00 held", "Al 4.31 5.10 1.76 held", "N 3.42 6.78 1.84 held", "Al 5.47 2.94 3.68 held", "N 4.58 4.61 3.64 held", "Al 5.67 5.85 4.51 held", "N 4.78 7.53 4.53 held", "Al 6.85 3.67 6.35", "N 5.94 5.35 6.35", "Al -1.17 2.21 7.26", "N -2.08 3.88 7.25", "Al -2.28 4.44 9.09", "N -0.90 1.69 9.09", "Al 0.19 3.01 9.92", "N -0.68 4.59 9.90", "Al 6.78 3.77 1.20 held", "N 5.96 5.32 1.00 held", "Al -1.16 2.18 1.76 held", "N -2.06 3.85 1.84 held", "Al -0.01 0.02 3.68 held", "N -0.90 1.68 3.64 held", "Al 0.20 2.93 4.51 held", "N -0.70 4.60 4.53 held", "Al 1.36 0.74 6.35", "N 0.46 2.41 6.33", "Al 1.56 3.66 7.21", "N 0.68 5.35 7.22", "Al 0.34 5.82 9.04", "N 1.84 3.13 8.99", "Al 2.89 4.36 9.89", "N 2.05 6.04 9.89", "Al 1.31 0.85 1.20 held", "N 0.48 2.39 1.00 held", "Al 1.58 3.64 1.76 held", "N 0.68 5.31 1.84 held", "Al 2.73 1.48 3.68 held", "N 1.84 3.15 3.64 held", "Al 2.93 4.39 4.51 held", "N 2.04 6.07 4.53 held", "Al 4.10 2.21 6.34", "N 3.21 3.88 6.33", "Al 4.30 5.12 7.23", "N 3.40 6.80 7.25", "Al 3.12 7.34 9.02", "N 4.56 4.60 9.08", "Al 5.66 5.88 9.93", "N 4.78 7.54 9.88", "O 5.90 5.46 11.67", "C 5.08 5.81 12.64", "O 3.95 6.31 12.46", "C 5.64 5.60 14.02", "C 6.59 6.73 14.45", "C 7.21 6.38 15.80", "C 8.12 7.44 16.40", "C 8.74 6.96 17.71", "C 9.71 7.94 18.35", "C 10.31 7.42 19.65", "C 11.31 8.37 20.29", "C 11.87 7.84 21.61", "C 12.80 8.83 22.31", "C 13.17 8.36 23.72", "C 14.08 9.32 24.43", "F 13.52 10.57 24.58", "F 15.27 9.52 23.75", "F 14.43 8.90 25.68", "H 4.81 5.53 14.73", "H 6.19 4.64 14.02", "H 6.03 7.68 14.52", "H 7.37 6.87 13.69", "H 6.40 6.15 16.52", "H 7.78 5.43 15.69", "H 8.92 7.70 15.69", "H 7.55 8.37 16.58", "H 9.26 6.00 17.53", "H 7.93 6.72 18.43", "H 9.20 8.90 18.53", "H 10.53 8.17 17.63", "H 10.81 6.44 19.46", "H 9.50 7.20 20.37", "H 10.82 9.35 20.47", "H 12.14 8.58 19.59", "H 12.40 6.89 21.44", "H 11.03 7.60 22.28", "H 12.30 9.82 22.38", "H 13.71 8.99 21.71", "H 13.69 7.39 23.70", "H 12.27 8.24 24.35", "O -1.53 7.05 11.67", "C -0.37 7.25 12.15", "O 0.51 8.03 11.60", "C 0.04 6.51 13.40", "C 1.14 7.21 14.20", "C 1.56 6.50 15.49", "C 2.65 7.32 16.21", "C 3.19 6.77 17.53", "C 4.22 7.72 18.14", "C 4.82 7.25 19.47", "C 5.81 8.24 20.08", "C 6.39 7.77 21.41", "C 7.34 8.79 22.06", "C 7.80 8.32 23.44", "C 8.69 9.30 24.15", "F 8.10 10.53 24.33", "F 9.86 9.55 23.44", "F 9.07 8.87 25.38", "H -0.86 6.31 13.99", "H 0.38 5.51 13.04", "H 0.80 8.23 14.44", "H 2.03 7.32 13.56", "H 0.69 6.36 16.16", "H 1.94 5.49 15.26", "H 3.50 7.44 15.51", "H 2.26 8.34 16.39", "H 3.65 5.77 17.37", "H 2.36 6.61 18.24", "H 3.75 8.71 18.30", "H 5.04 7.89 17.41", "H 5.33 6.27 19.32", "H 4.01 7.05 20.19", "H 5.29 9.21 20.23", "H 6.63 8.45 19.36", "H 6.93 6.81 21.26", "H 5.57 7.55 22.11", "H 6.82 9.76 22.15", "H 8.21 8.96 21.41", "H 8.35 7.37 23.38", "H 6.93 8.15 24.10", "H 1.96 6.33 10.88", "H 4.59 7.79 10.86"]}, "run_times": ["rev-vdW-DF2 relaxation of a molecule in VASP, with the learned potential PET-MAD-S choosing the steps, 2 runs (41 atoms): 472 to 849 s each on 32 vCPUs (AMD EPYC).", "single points of a molecule in VASP, in rev-vdW-DF2, optB88-vdW, BEEF-vdW (41 atoms): 527 s on 32 vCPUs (AMD EPYC).", "single points of a molecule in VASP, in r²SCAN+rVV10 (41 atoms): 388 s on 32 vCPUs (Intel Xeon).", "search over packings with the learned potential PET-MAD-S and D3, 12 runs (70 to 162 atoms): 606 to 1,873 s each on 32 vCPUs (AMD EPYC, Intel Xeon).", "rev-vdW-DF2 relaxation in VASP, with the learned potential PET-MAD-S choosing the steps, 12 runs (73 to 162 atoms): 299 to 1,728 s each on 32 vCPUs (AMD EPYC, Intel Xeon).", "rev-vdW-DF2 relaxation in VASP, with the learned potential PET-MAD-S choosing the steps, 6 runs (32 to 48 atoms): 266 to 799 s each on 16 vCPUs (AMD EPYC).", "single points in VASP, in rev-vdW-DF2, optB88-vdW, BEEF-vdW, 4 runs (73 to 162 atoms): 331 to 1,241 s each on 32 vCPUs (AMD EPYC).", "single points in VASP, in r²SCAN+rVV10, 6 runs (32 to 162 atoms): 357 to 1,873 s each on 32 vCPUs (AMD EPYC, Intel Xeon).", "single points in VASP, in rev-vdW-DF2, with spin, 3 runs (73 to 162 atoms): 319 to 1,123 s each on 32 vCPUs (AMD EPYC).", "single points in VASP, in rev-vdW-DF2, optB88-vdW, BEEF-vdW, 2 runs (32 to 48 atoms): 349 to 915 s each on 16 vCPUs (AMD EPYC).", "search over packings with the learned potential PET-MAD-S and D3, 6 runs (43 to 73 atoms): 218 to 602 s each on 16 vCPUs (AMD EPYC)."]}